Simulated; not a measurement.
{"subject": "Diffusion of Pt along the coincidence interface of Ir(111) with Ti-terminated TiN(111)", "series": ["Solutes and the host's own atoms diffusing along the coincidence interface of Ir(111) with Ti-terminated TiN(111), in which the moving element changes", "Diffusion of Pt along interfaces of Ir (fcc), in which the liner or cap changes"], "method": "Plane-wave PAW r²SCAN, at a cutoff of 570 eV, with no spin–orbit coupling, zero-point energy, tunnelling or entropy. The periodic cell has 187 sites and one defect, 10.9 Å from its images. Its size is fixed, as are the atoms at its second interface, 13.4 Å away through the Ir and 9.4 Å on the other side. The perfect crystal's cell has 108 sites, and meshes that are about as dense. A learned potential proposed the defect's forms and the hops between them, some of several atoms at once, from 4.5 Å into the Ir, where heights are negative, to 1.0 Å beyond the interface. The guest wasn't tried on the sites of the TiN or inside that, where it may lie lower. An optimiser of ours then relaxed on r²SCAN's forces the forms that might be lowest, and the forms and saddles of the lowest routes, aiming at 0.03 eV/Å, on 4 k-points and with a Gaussian smearing of 0.25 eV. Those runs had no spin. It passed by those of the host's hops that the potential, corrected by the case's DFT results, put about 0.3 eV or more under their route's top. Hops in which atoms pass from site to site in a ring round the cell were left out. Each relaxed hop was traced from end to end, in steps that move no atom by more than about 1 Å, so a short one may have no points but its ends and its top. No frequencies were calculated. Each energy is a single point on 25 k-points, with a search for lower electronic states, extrapolated from a smearing of 0.15 eV. There the program solves a few k-points and interpolates to the rest, and the search's trials take a coarser mesh. The other methods are such single points on r²SCAN's deciding structures, on 25 k-points, scaled to their own volume of Ir: PBEsol (480 eV, lengths × 0.9959) and RPBE (480 eV, lengths × 1.011). Lengths, charges and moments are r²SCAN's. A route is a chain of hops that carries Pt on without end, at least partly along the named direction, and its migration barrier is its highest point over that defect's lowest form. A guest and its vacancy or extra atom travel together, within about half the cell's width, so routes on which they part are left out. Each activation energy counts from the lowest state in its own cell, so where the interface binds the mover it can have a higher one than the crystal and still carry more. An activation energy adds the cost of forming that defect from the lowest state of Pt in the same cell, with the host's atoms taken from or given to the perfect crystal.", "known_errors": "In random cases without a gap, a second search, twice as hard and on another potential, changed the easiest direction's value by 0.03 eV on average (2% of the mean value), and by over 0.1 eV in 4 of 32, and the other direction's by 0.02 eV on average (1% of the mean value), and by over 0.1 eV in 3 of 32. In tests, mostly of metals' grain boundaries, a new search in a cell of about twice the area changed the easiest direction's value by 0.15 eV on average (8% of the mean value), and by over 0.1 eV in 7 of 12, and the other direction's by 0.13 eV on average (6% of the mean value), and by over 0.1 eV in 3 of 11. One ordered boundary or interface at 0 K isn't a real one, which is more disordered and has many routes.", "lab_check": "This sort missed its lab check, of activation energies along wires' interfaces. Differences between liners or caps were off by 0.39 eV, or 128% of their measured size. Real liners and caps are often amorphous, and ours are crystals.", "clean_interface": {"method": "r²SCAN", "surface_cells_of_wire_and_partner": [16, 13], "angle_between_their_shortest_lattice_vectors_deg": 13.9, "wire_strain_percent": 0, "partner_principal_strains_percent": [0.8, 0.8], "wire_thickness_A": 13.4, "partner_thickness_A": 9.4, "wire_atoms_in_a_full_layer": 16, "wire_atoms_added_at_the_interface": 0, "wires_outer_layers": [{"atoms": 16, "spacing_from_the_partners_first_layer_A": 2.2}], "pairs_across_the_interface": {"Ir-N": {"shortest_A": 3.36}, "Ir-Ti": {"shortest_A": 2.41, "within_3.61_A": {"pairs_per_nm2": 46.9, "mean_A": 2.88}}}, "work_of_separation_J_m2": 5.85, "work_of_parting_one_layer_within_the_wire_J_m2": 3.65, "found_by": "learned potentials' searches over translations and the number of the wire's atoms, with the lowest forms relaxed in r²SCAN. The orientation and termination were chosen, and the interface was kept sharp."}, "doubts": ["Some of these results are doubtful; see the notes after them."], "in_the_perfect_crystal": [{"defect": "Pt on a site", "searched": {"PET-MAD": {"starts": 5, "forms": 1}, "r²SCAN": {"forms": 1}}, "forms": [{"form": "A", "Pt": {"neighbours_A": {"Ir": [2.74, 2.74, 2.74, 2.74, 2.74, 2.74, 2.74, 2.74, 2.74, 2.74, 2.74, 2.74]}, "next_atom_beyond_those_A": 3.84, "Voronoi_volume_A3": 14.5, "from_the_nearest_Ir_site_A": 0.0, "Bader_charge_e": -0.17}, "over_the_lowest_form_eV": {"r²SCAN": 0.0}}], "lowest_form_over_the_lowest_state_of_Pt_here_eV": {"r²SCAN": 0.0, "PBEsol": 0.0, "RPBE": 0.0}}, {"defect": "Pt in place of Ir, with one Ir vacancy", "searched": {"PET-MAD": {"starts": 20, "forms": 4, "paths": 9}, "r²SCAN": {"forms": 3, "paths": 2, "further_tops_looked_at": 2}}, "forms": [{"form": "A", "Pt": {"neighbours_A": {"Ir": [2.69, 2.69, 2.69, 2.69, 2.72, 2.72, 2.77, 2.77, 2.77, 2.77, 2.83]}, "next_atom_beyond_those_A": 3.75, "Voronoi_volume_A3": 15.7, "from_the_nearest_Ir_site_A": 0.08, "Bader_charge_e": -0.16}, "emptiest_Ir_site_before_it_was_emptied": {"neighbours_A": {"Ir": [2.72, 2.72, 2.72, 2.72, 2.72, 2.72, 2.72, 2.72, 2.72, 2.72, 2.72, 2.72]}, "next_atom_beyond_those_A": 3.84, "Voronoi_volume_A3": 14.2}, "nearest_atom_to_that_site_now_A": 2.63, "Pt_to_that_A": 2.63, "over_the_lowest_form_eV": {"r²SCAN": 0.0}}, {"form": "B", "Pt": {"neighbours_A": {"Ir": [2.74, 2.74, 2.74, 2.74, 2.74, 2.74, 2.74, 2.74, 2.75, 2.75, 2.75, 2.75]}, "next_atom_beyond_those_A": 3.84, "Voronoi_volume_A3": 14.6, "from_the_nearest_Ir_site_A": 0.01, "Bader_charge_e": -0.18}, "emptiest_Ir_site_before_it_was_emptied": {"neighbours_A": {"Ir": [2.72, 2.72, 2.72, 2.72, 2.72, 2.72, 2.72, 2.72, 2.72, 2.72, 2.72, 2.72]}, "next_atom_beyond_those_A": 3.84, "Voronoi_volume_A3": 14.2}, "nearest_atom_to_that_site_now_A": 2.66, "Pt_to_that_A": 4.7, "over_the_lowest_form_eV": {"r²SCAN": 0.12}}], "lowest_form_over_the_lowest_state_of_Pt_here_eV": {"r²SCAN": 1.5, "PBEsol": 1.74, "RPBE": 1.42}, "main_hops": [{"hop": 1, "between_forms": ["A", "A"], "atoms_that_move_A": [["Pt", 2.55]], "Pt_at_the_top": {"neighbours_A": {"Ir": [2.51, 2.51, 2.51, 2.51, 2.94, 2.94, 2.94, 2.94]}, "next_atom_beyond_those_A": 3.59, "Voronoi_volume_A3": 18.0, "Bader_charge_e": -0.09}, "top_over_its_two_ends_eV": {"r²SCAN": [2.07, 2.07]}, "top_over_the_lowest_form_eV": {"r²SCAN": 2.07}}, {"hop": 2, "between_forms": ["A", "B"], "atoms_that_move_A": [["Ir", 2.62]], "Ir_at_the_top": {"neighbours_A": {"Ir": [2.49, 2.49, 2.49, 2.49, 2.9, 2.9, 2.91, 2.92]}, "next_atom_beyond_those_A": 3.54, "Voronoi_volume_A3": 17.7, "Bader_charge_e": 0.09}, "top_over_its_two_ends_eV": {"r²SCAN": [2.66, 2.54]}, "top_over_the_lowest_form_eV": {"r²SCAN": 2.66}}], "lowest_route_in_any_direction": {"hops_in_a_repeat": 7, "repeat_A": 2.72, "highest_hop": 2, "migration_barrier_eV": {"r²SCAN": 2.66, "PBEsol": 2.79, "RPBE": 2.49}}}, {"defect": "Pt as an interstitial, or on a site beside an interstitial Ir atom", "not_calculated": "The learned potential put this defect's forms, and any routes that it found, over 1 eV above another's."}], "at_the_interface": [{"defect": "Pt on a site", "searched": {"PET-MAD": {"starts": 28, "forms": 12}, "r²SCAN": {"forms": 7}}, "forms": [{"form": "A", "Pt": {"height_A": -1.04, "neighbours_A": {"Ti": [2.54, 2.8], "Ir": [2.68, 2.73, 2.74, 2.78, 2.78, 2.78, 2.79, 2.82, 2.85]}, "next_atom_beyond_those_A": 3.2, "Voronoi_volume_A3": 15.1, "from_the_nearest_Ir_site_A": 0.04, "Bader_charge_e": -0.64}, "over_the_lowest_form_eV": {"r²SCAN": 0.0}}, {"form": "B", "Pt": {"height_A": -1.04, "neighbours_A": {"Ti": [2.53, 2.81], "Ir": [2.68, 2.7, 2.72, 2.75, 2.78, 2.78, 2.82, 2.84, 2.84]}, "next_atom_beyond_those_A": 3.17, "Voronoi_volume_A3": 15.1, "from_the_nearest_Ir_site_A": 0.05, "Bader_charge_e": -0.64}, "over_the_lowest_form_eV": {"r²SCAN": 0.02}}, {"form": "C", "Pt": {"height_A": -1.0, "neighbours_A": {"Ti": [2.65, 2.65, 3.01], "Ir": [2.67, 2.71, 2.72, 2.75, 2.76, 2.82, 2.84, 2.84, 2.85]}, "next_atom_beyond_those_A": 3.53, "Voronoi_volume_A3": 14.9, "from_the_nearest_Ir_site_A": 0.03, "Bader_charge_e": -0.7}, "over_the_lowest_form_eV": {"r²SCAN": 0.04}}], "lowest_form_over_the_lowest_state_of_Pt_here_eV": {"r²SCAN": 0.0, "PBEsol": 0.0, "RPBE": 0.0}}, {"defect": "Pt in place of Ir, with one Ir vacancy", "searched": {"PET-MAD": {"starts": 292, "forms": 272, "paths": 626}, "r²SCAN": {"forms": 16, "paths": 6, "further_tops_looked_at": 10}}, "forms": [{"form": "A", "Pt": {"height_A": -1.07, "neighbours_A": {"Ti": [2.51, 2.83, 3.05], "Ir": [2.66, 2.69, 2.72, 2.74, 2.75, 2.84, 2.86, 2.88]}, "next_atom_beyond_those_A": 3.35, "Voronoi_volume_A3": 15.9, "from_the_nearest_Ir_site_A": 0.03, "Bader_charge_e": -0.72}, "emptiest_Ir_site_before_it_was_emptied": {"height_A": -1.22, "neighbours_A": {"Ti": [2.41], "Ir": [2.67, 2.67, 2.67, 2.69, 2.69, 2.7, 2.72, 2.73, 2.74]}, "next_atom_beyond_those_A": 3.47, "Voronoi_volume_A3": 14.5}, "nearest_atom_to_that_site_now_A": 2.17, "Pt_to_that_A": 2.71, "over_the_lowest_form_eV": {"r²SCAN": 0.0}}, {"form": "B", "Pt": {"height_A": -1.06, "neighbours_A": {"Ti": [2.51, 2.84], "Ir": [2.7, 2.7, 2.73, 2.74, 2.79, 2.81, 2.81, 2.87]}, "next_atom_beyond_those_A": 3.32, "Voronoi_volume_A3": 16.2, "from_the_nearest_Ir_site_A": 0.11, "Bader_charge_e": -0.71}, "emptiest_Ir_site_before_it_was_emptied": {"height_A": -1.22, "neighbours_A": {"Ti": [2.41], "Ir": [2.67, 2.67, 2.67, 2.69, 2.69, 2.7, 2.72, 2.73, 2.74]}, "next_atom_beyond_those_A": 3.47, "Voronoi_volume_A3": 14.5}, "nearest_atom_to_that_site_now_A": 2.16, "Pt_to_that_A": 2.63, "over_the_lowest_form_eV": {"r²SCAN": 0.02}}, {"form": "C", "Pt": {"height_A": -1.04, "neighbours_A": {"Ti": [2.55, 2.8, 3.12], "Ir": [2.68, 2.74, 2.75, 2.77, 2.78, 2.78, 2.79, 2.82, 2.84], "N": [3.37]}, "next_atom_beyond_those_A": 3.73, "Voronoi_volume_A3": 15.1, "from_the_nearest_Ir_site_A": 0.09, "Bader_charge_e": -0.65}, "emptiest_Ir_site_before_it_was_emptied": {"height_A": -1.22, "neighbours_A": {"Ti": [2.41], "Ir": [2.67, 2.67, 2.67, 2.69, 2.69, 2.7, 2.72, 2.73, 2.74]}, "next_atom_beyond_those_A": 3.47, "Voronoi_volume_A3": 14.5}, "nearest_atom_to_that_site_now_A": 2.15, "Pt_to_that_A": 4.79, "over_the_lowest_form_eV": {"r²SCAN": 0.03}}, {"form": "D", "Pt": {"height_A": -1.04, "neighbours_A": {"Ir": [2.69, 2.7, 2.74, 2.77, 2.79, 2.8, 2.8, 2.81], "Ti": [2.7, 2.72, 2.75]}, "next_atom_beyond_those_A": 3.3, "Voronoi_volume_A3": 15.7, "from_the_nearest_Ir_site_A": 0.02, "Bader_charge_e": -0.74}, "emptiest_Ir_site_before_it_was_emptied": {"height_A": -1.08, "neighbours_A": {"Ti": [2.52, 2.81], "Ir": [2.66, 2.71, 2.72, 2.74, 2.76, 2.76, 2.77, 2.78, 2.8]}, "next_atom_beyond_those_A": 3.22, "Voronoi_volume_A3": 14.8}, "nearest_atom_to_that_site_now_A": 2.44, "Pt_to_that_A": 2.79, "over_the_lowest_form_eV": {"r²SCAN": 0.71}}, {"form": "E", "Pt": {"height_A": -1.01, "neighbours_A": {"Ti": [2.68, 2.72, 2.79], "Ir": [2.72, 2.73, 2.76, 2.77, 2.79, 2.81, 2.85, 2.88], "N": [3.31]}, "next_atom_beyond_those_A": 3.84, "Voronoi_volume_A3": 16.4, "from_the_nearest_Ir_site_A": 0.1, "Bader_charge_e": -0.73}, "emptiest_Ir_site_before_it_was_emptied": {"height_A": -1.09, "neighbours_A": {"Ti": [2.52, 2.83], "Ir": [2.65, 2.7, 2.71, 2.73, 2.75, 2.76, 2.76, 2.79, 2.82]}, "next_atom_beyond_those_A": 3.17, "Voronoi_volume_A3": 14.7}, "nearest_atom_to_that_site_now_A": 2.43, "Pt_to_that_A": 2.62, "over_the_lowest_form_eV": {"r²SCAN": 0.71}}, {"form": "F", "Pt": {"height_A": -1.04, "neighbours_A": {"Ti": [2.54, 2.76], "Ir": [2.72, 2.74, 2.75, 2.75, 2.8, 2.82, 2.84, 2.84]}, "next_atom_beyond_those_A": 3.25, "Voronoi_volume_A3": 16.7, "from_the_nearest_Ir_site_A": 0.12, "Bader_charge_e": -0.73}, "emptiest_Ir_site_before_it_was_emptied": {"height_A": -1.05, "neighbours_A": {"Ir": [2.7, 2.7, 2.7, 2.77, 2.77, 2.77, 2.79, 2.79, 2.79], "Ti": [2.74, 2.74, 2.74]}, "next_atom_beyond_those_A": 3.36, "Voronoi_volume_A3": 14.7}, "nearest_atom_to_that_site_now_A": 2.59, "Pt_to_that_A": 2.59, "over_the_lowest_form_eV": {"r²SCAN": 1.12}}], "lowest_form_over_the_lowest_state_of_Pt_here_eV": {"r²SCAN": 1.21, "PBEsol": 1.34, "RPBE": 1.12}, "main_hops": [{"hop": 1, "between_forms": ["E", "F"], "atoms_that_move_A": [["Pt", 2.51]], "Pt_at_the_top": {"height_A": -0.88, "neighbours_A": {"Ti": [2.46, 2.64, 2.84], "Ir": [2.54, 2.62, 2.65, 3.09]}, "next_atom_beyond_those_A": 3.18, "Voronoi_volume_A3": 18.3, "Bader_charge_e": -0.82}, "top_over_its_two_ends_eV": {"r²SCAN": [1.14, 0.73]}, "top_over_the_lowest_form_eV": {"r²SCAN": 1.85}}, {"hop": 2, "between_forms": ["one that isn't listed", "F"], "atoms_that_move_A": [["Ir", 2.62]], "Ir_at_the_top": {"height_A": -0.83, "neighbours_A": {"Ti": [2.41, 2.61, 2.63], "Ir": [2.52, 2.62, 2.66]}, "next_atom_beyond_those_A": 3.15, "Voronoi_volume_A3": 17.7, "Bader_charge_e": -0.82}, "top_over_the_lowest_form_eV": {"r²SCAN": 2.32}}, {"hop": 3, "between_forms": ["E", "D"], "atoms_that_move_A": [["Ir", 2.83]], "Ir_at_the_top": {"height_A": -0.78, "neighbours_A": {"Ti": [2.36, 2.45], "Pt": [2.54], "Ir": [2.54, 2.7]}, "next_atom_beyond_those_A": 3.04, "Voronoi_volume_A3": 17.8, "Bader_charge_e": -0.77}, "top_over_its_two_ends_eV": {"r²SCAN": [1.62, 1.62]}, "top_over_the_lowest_form_eV": {"r²SCAN": 2.33}}], "lowest_route_along_[-101]": {"hops_in_a_repeat": 19, "repeat_A": {"[-101]": 5.44, "[1-21]": 9.42}, "highest_hop": 3, "migration_barrier_eV": {"r²SCAN": 2.33, "PBEsol": 2.54, "RPBE": 2.21}}, "lowest_route_along_[1-21]": {"hops_in_a_repeat": 19, "repeat_A": {"[-101]": 5.44, "[1-21]": 9.42}, "highest_hop": 3, "migration_barrier_eV": {"r²SCAN": 2.33, "PBEsol": 2.54, "RPBE": 2.21}}}, {"defect": "Pt as an interstitial, or on a site beside an interstitial Ir atom", "not_calculated": "The learned potential put this defect's forms, and any routes that it found, over 1 eV above another's."}], "result": {"in the perfect crystal": {"carried_in_r²SCAN_by": "Pt in place of Ir, with one Ir vacancy", "activation_energy_eV": {"r²SCAN": 4.16, "PBEsol": 4.53, "RPBE": 3.91}}, "along [-101]": {"carried_in_r²SCAN_by": "Pt in place of Ir, with one Ir vacancy", "activation_energy_eV": {"r²SCAN": 3.54, "PBEsol": 3.88, "RPBE": 3.33}}, "along [1-21]": {"carried_in_r²SCAN_by": "Pt in place of Ir, with one Ir vacancy", "activation_energy_eV": {"r²SCAN": 3.54, "PBEsol": 3.88, "RPBE": 3.33}}, "segregation_energy_eV_negative_if_bound": {"r²SCAN": -0.36, "PBEsol": -0.38, "RPBE": -0.35}, "easiest_top_over_the_lowest_state_in_the_perfect_crystal_eV": {"r²SCAN": 3.18, "PBEsol": 3.5, "RPBE": 2.98}, "easiest_direction_less_the_perfect_crystal_eV": {"r²SCAN": -0.62, "PBEsol": -0.66, "RPBE": -0.57}, "agreement": "The methods agree on the sign. In r²SCAN, PBEsol and RPBE the activation energy is lower along the interface. They span 0.09 eV, or 14% of the largest.", "with_the_segregation_energy_counted": {"about": "That difference plus the segregation energy is the change in the activation energy of the flux of Pt, while it's dilute and in equilibrium with the perfect crystal. A strongly bound one soon fills its sites, and then gains less.", "easiest_direction_less_the_perfect_crystal_eV": {"r²SCAN": -0.97, "PBEsol": -1.04, "RPBE": -0.93}, "agreement": "The methods agree on the sign. In r²SCAN, PBEsol and RPBE that flux has a lower activation energy along the interface. They span 0.11 eV, or 11% of the largest."}, "log10_rates": {"about": "The common logarithm of (kT/h) exp(−E/kT), per second, with that activation energy as E. The prefactor is assumed, and entropies and correlation are left out, so it may be off by a few powers of ten.", "at_100_C": {"easiest direction": {"r²SCAN": -34.9, "PBEsol": -39.5, "RPBE": -32.1, "spread": 7.4}, "perfect crystal": {"r²SCAN": -43.3, "PBEsol": -48.3, "RPBE": -39.9, "spread": 8.4}}, "at_400_C": {"easiest direction": {"r²SCAN": -13.4, "PBEsol": -15.9, "RPBE": -11.8, "spread": 4.1}, "perfect crystal": {"r²SCAN": -18.0, "PBEsol": -20.8, "RPBE": -16.1, "spread": 4.7}}}}, "structures": {"of": "Pt in place of Ir, with one Ir vacancy, at the interface, relaxed in r²SCAN", "cell_A": [[10.8748, 0.0, 0.0], [-5.4374, 9.4178, 0.0], [5.4374, -3.1393, 22.7769]], "interface_at_z_A": 11.39, "symbols": "N N N N N N N N N N N N N Ti Ti Ti Ti Ti Ti Ti Ti Ti Ti Ti Ti Ti Ir Ir Ir Ir Ir Ir Ir Ir Ir Ir Ir Ir Ir Ir Ir Ir Ti Ti Ti Ti Ti Ti Ti Ti Ti Ti Ti Ti Ti N N N N N N N N N N N N N Ti Ti Ti Ti Ti Ti Ti Ti Ti Ti Ti Ti Ti N N N N N N N N N N N N N Ti Ti Ti Ti Ti Ti Ti Ti Ti Ti Ti Ti Ti Ir Ir Ir Ir Ir Ir Ir Ir Ir Ir Ir Ir Ir Ir Ir Ir Ir Ir Ir Ir Ir Ir Ir Ir Ir Ir Ir Ir Ir Ir Ir Ir Ir Ir Ir Ir Ir Ir Ir Ir Ir Ir Ir Ir Ir Ir Ir Ir Ir Ir Ir Ir Ir Ir Ir Ir Ir Ir Ir Ir Ir Ir Ir Ir Ir Ir Ir Ir Ir Ir Ir Ir Ir Ir Ir Ir Ir Ir Pt", "lowest_form_A": [[10.06, 3.41, 18.51], [12.15, 1.18, 18.54], [2.07, 4.09, 18.52], [14.24, -1.0, 18.51], [4.22, 1.89, 18.58], [4.96, 4.81, 18.58], [-0.0, 6.28, 18.48], [6.3, -0.26, 18.52], [7.12, 2.71, 18.58], [7.94, 5.58, 18.52], [8.32, -2.42, 18.51], [9.21, 0.51, 18.54], [11.26, -1.7, 18.54], [8.82, 2.23, 19.69], [10.87, -0.0, 19.68], [11.68, 2.86, 19.7], [12.95, -2.13, 19.7], [2.96, 0.66, 19.69], [3.66, 3.53, 19.69], [9.62, 5.13, 19.69], [5.07, -1.48, 19.69], [5.98, 1.4, 19.69], [6.66, 4.48, 19.69], [1.62, 5.77, 19.69], [8.0, -0.73, 19.7], [4.53, 6.53, 19.69], [-0.0, 6.28, 21.84], [4.01, -0.76, 21.88], [2.68, 1.65, 21.89], [1.41, 3.98, 21.88], [2.77, 6.32, 21.88], [6.72, -0.77, 21.88], [5.36, 1.6, 22.01], [4.14, 3.97, 22.01], [5.53, 6.27, 21.89], [9.54, -0.8, 21.83], [8.1, 1.49, 21.89], [6.81, 3.85, 22.01], [8.18, 6.21, 21.88], [12.23, -0.75, 21.83], [10.84, 1.55, 21.83], [9.53, 3.86, 21.88], [7.54, 7.15, 12.48], [9.7, 4.95, 12.49], [4.96, -1.46, 12.26], [0.91, 2.87, 12.5], [1.82, 5.85, 12.49], [7.95, -0.66, 12.5], [2.87, 0.69, 12.49], [3.83, 3.63, 12.5], [4.67, 6.53, 12.48], [10.89, -0.01, 12.51], [5.82, 1.45, 12.49], [6.72, 4.28, 12.5], [8.82, 2.13, 12.49], [-1.63, 6.72, 13.57], [0.51, 4.59, 13.62], [1.26, 7.5, 13.57], [2.56, 2.39, 13.67], [3.4, 5.31, 13.68], [9.62, -1.2, 13.65], [4.6, 0.19, 13.59], [5.46, 3.12, 13.7], [6.28, 5.99, 13.68], [12.56, -0.54, 13.63], [7.53, 0.99, 13.67], [8.39, 3.84, 13.66], [10.5, 1.69, 13.65], [7.97, 5.53, 14.84], [10.07, 3.37, 14.86], [0.03, 6.28, 14.78], [12.16, 1.19, 14.87], [2.12, 4.09, 14.85], [2.96, 7.01, 14.85], [3.38, -1.0, 14.81], [4.2, 1.91, 14.85], [5.04, 4.81, 14.86], [11.31, -1.71, 14.86], [6.27, -0.26, 14.81], [7.13, 2.65, 14.86], [9.22, 0.49, 14.87], [9.64, 5.07, 16.07], [11.74, 2.89, 16.09], [1.68, 5.79, 16.07], [2.95, 0.69, 16.08], [3.78, 3.6, 16.11], [4.6, 6.51, 16.1], [5.03, -1.46, 16.05], [5.87, 1.44, 16.1], [6.71, 4.34, 16.11], [12.98, -2.19, 16.08], [7.95, -0.72, 16.08], [8.8, 2.18, 16.1], [10.88, -0.01, 16.09], [8.37, 3.87, 17.34], [10.48, 1.69, 17.31], [0.43, 4.59, 17.32], [12.56, -0.5, 17.31], [2.52, 2.39, 17.33], [3.34, 5.3, 17.34], [9.2, 6.75, 17.32], [4.62, 0.23, 17.33], [5.44, 3.13, 17.37], [6.26, 6.04, 17.33], [6.69, -1.93, 17.32], [7.54, 0.97, 17.32], [9.61, -1.2, 17.32], [-4.1, 8.67, 1.39], [-0.04, 1.57, 1.39], [-1.42, 3.93, 1.41], [-2.74, 6.33, 1.4], [-1.36, 8.68, 1.41], [2.68, 1.58, 1.38], [1.3, 3.9, 1.41], [-0.02, 6.29, 1.44], [1.38, 8.62, 1.4], [5.44, 1.58, 1.37], [4.05, 3.91, 1.37], [2.72, 6.25, 1.41], [4.08, 8.63, 1.39], [8.14, 1.57, 1.37], [6.76, 3.95, 1.37], [5.42, 6.3, 1.37], [-2.75, 7.88, 3.6], [1.33, 0.8, 3.61], [-0.05, 3.15, 3.62], [-1.4, 5.51, 3.62], [-0.02, 7.87, 3.62], [4.05, 0.81, 3.6], [2.68, 3.15, 3.6], [1.33, 5.5, 3.62], [2.7, 7.85, 3.6], [6.77, 0.8, 3.6], [5.4, 3.15, 3.6], [4.06, 5.49, 3.61], [5.41, 7.86, 3.6], [9.47, 0.79, 3.61], [8.11, 3.15, 3.6], [6.76, 5.51, 3.6], [-1.41, 7.1, 5.81], [2.68, 0.02, 5.82], [1.32, 2.36, 5.83], [-0.05, 4.73, 5.82], [1.32, 7.08, 5.82], [5.41, 0.02, 5.82], [4.04, 2.36, 5.83], [2.67, 4.71, 5.83], [4.03, 7.08, 5.83], [8.12, 0.02, 5.84], [6.76, 2.37, 5.83], [5.39, 4.73, 5.83], [6.74, 7.09, 5.82], [10.82, 0.02, 5.82], [9.47, 2.37, 5.82], [8.1, 4.74, 5.82], [-0.06, 6.33, 8.02], [4.06, -0.76, 8.02], [2.68, 1.6, 8.05], [1.28, 3.93, 8.02], [2.64, 6.26, 8.04], [6.75, -0.78, 8.07], [5.42, 1.58, 8.04], [4.03, 3.92, 8.04], [5.37, 6.29, 8.04], [9.47, -0.78, 8.05], [8.1, 1.6, 8.04], [6.73, 3.96, 8.03], [8.09, 6.34, 8.02], [12.19, -0.73, 8.04], [10.8, 1.59, 8.05], [9.43, 3.97, 8.03], [1.21, 5.5, 10.2], [2.58, 3.17, 10.32], [3.94, 5.46, 10.32], [2.67, 7.8, 10.29], [6.83, 0.79, 10.3], [5.39, 3.16, 10.36], [6.71, 5.58, 10.32], [5.4, 7.89, 10.35], [9.47, 0.77, 10.36], [8.08, 3.23, 10.32], [-1.45, 5.64, 10.2], [-2.76, 7.94, 10.25], [1.28, 0.83, 10.36], [-0.14, 3.18, 10.3], [4.14, 0.74, 10.32]], "top_of_the_easiest_route_A": [[10.06, 3.41, 18.51], [12.15, 1.18, 18.54], [2.07, 4.09, 18.52], [14.24, -1.0, 18.51], [4.22, 1.89, 18.58], [4.96, 4.81, 18.58], [-0.0, 6.28, 18.48], [6.3, -0.26, 18.52], [7.12, 2.71, 18.58], [7.94, 5.58, 18.52], [8.32, -2.42, 18.51], [9.21, 0.51, 18.54], [11.26, -1.7, 18.54], [8.82, 2.23, 19.69], [10.87, -0.0, 19.68], [11.68, 2.86, 19.7], [12.95, -2.13, 19.7], [2.96, 0.66, 19.69], [3.66, 3.53, 19.69], [9.62, 5.13, 19.69], [5.07, -1.48, 19.69], [5.98, 1.4, 19.69], [6.66, 4.48, 19.69], [1.62, 5.77, 19.69], [8.0, -0.73, 19.7], [4.53, 6.53, 19.69], [-0.0, 6.28, 21.84], [4.01, -0.76, 21.88], [2.68, 1.65, 21.89], [1.41, 3.98, 21.88], [2.77, 6.32, 21.88], [6.72, -0.77, 21.88], [5.36, 1.6, 22.01], [4.14, 3.97, 22.01], [5.53, 6.27, 21.89], [9.54, -0.8, 21.83], [8.1, 1.49, 21.89], [6.81, 3.85, 22.01], [8.18, 6.21, 21.88], [12.23, -0.75, 21.83], [10.84, 1.55, 21.83], [9.53, 3.86, 21.88], [7.51, 7.19, 12.5], [9.67, 4.93, 12.49], [4.94, -1.48, 12.51], [0.97, 2.88, 12.42], [1.79, 5.87, 12.5], [7.94, -0.66, 12.5], [2.92, 0.7, 12.44], [3.79, 3.68, 12.45], [4.64, 6.56, 12.5], [10.88, -0.01, 12.51], [5.82, 1.49, 12.44], [6.72, 4.31, 12.51], [8.82, 2.13, 12.5], [-1.68, 6.69, 13.62], [0.48, 4.59, 13.61], [1.24, 7.52, 13.63], [2.55, 2.4, 13.7], [3.37, 5.34, 13.69], [9.6, -1.18, 13.65], [4.6, 0.25, 13.59], [5.42, 3.15, 13.66], [6.26, 6.01, 13.68], [12.53, -0.52, 13.65], [7.51, 1.0, 13.66], [8.38, 3.84, 13.67], [10.51, 1.71, 13.63], [7.96, 5.54, 14.85], [10.07, 3.37, 14.85], [0.01, 6.27, 14.82], [12.14, 1.19, 14.86], [2.1, 4.11, 14.84], [2.93, 7.03, 14.86], [3.34, -0.98, 14.85], [4.19, 1.93, 14.84], [5.01, 4.83, 14.86], [11.28, -1.7, 14.88], [6.27, -0.22, 14.83], [7.12, 2.67, 14.86], [9.2, 0.5, 14.87], [9.63, 5.07, 16.08], [11.73, 2.89, 16.08], [1.67, 5.8, 16.08], [2.94, 0.71, 16.09], [3.77, 3.61, 16.11], [4.59, 6.52, 16.1], [5.02, -1.45, 16.07], [5.86, 1.45, 16.1], [6.69, 4.34, 16.11], [12.96, -2.18, 16.09], [7.94, -0.71, 16.09], [8.79, 2.19, 16.09], [10.88, 0.0, 16.09], [8.36, 3.88, 17.34], [10.47, 1.7, 17.32], [0.43, 4.59, 17.33], [12.55, -0.5, 17.31], [2.51, 2.39, 17.32], [3.34, 5.31, 17.34], [9.2, 6.75, 17.33], [4.61, 0.23, 17.33], [5.44, 3.14, 17.37], [6.26, 6.04, 17.33], [6.68, -1.92, 17.32], [7.54, 0.98, 17.33], [9.61, -1.2, 17.32], [-4.09, 8.66, 1.38], [-0.03, 1.56, 1.38], [-1.41, 3.92, 1.41], [-2.73, 6.32, 1.41], [-1.35, 8.67, 1.41], [2.7, 1.57, 1.37], [1.31, 3.9, 1.4], [-0.01, 6.28, 1.44], [1.39, 8.61, 1.4], [5.45, 1.57, 1.37], [4.06, 3.9, 1.37], [2.73, 6.24, 1.4], [4.09, 8.62, 1.38], [8.15, 1.56, 1.37], [6.78, 3.94, 1.37], [5.44, 6.29, 1.37], [-2.73, 7.87, 3.6], [1.34, 0.79, 3.58], [-0.03, 3.13, 3.61], [-1.37, 5.5, 3.63], [0.0, 7.86, 3.61], [4.07, 0.8, 3.6], [2.7, 3.14, 3.6], [1.36, 5.48, 3.61], [2.72, 7.84, 3.6], [6.79, 0.78, 3.6], [5.42, 3.14, 3.59], [4.08, 5.48, 3.6], [5.43, 7.84, 3.59], [9.49, 0.77, 3.59], [8.12, 3.13, 3.6], [6.78, 5.49, 3.6], [-1.38, 7.08, 5.8], [2.7, 0.0, 5.82], [1.34, 2.34, 5.81], [-0.01, 4.7, 5.81], [1.36, 7.06, 5.8], [5.44, 0.01, 5.82], [4.06, 2.34, 5.83], [2.71, 4.68, 5.82], [4.06, 7.06, 5.82], [8.15, 0.0, 5.82], [6.78, 2.36, 5.83], [5.42, 4.7, 5.82], [6.77, 7.07, 5.81], [10.86, -0.0, 5.82], [9.49, 2.35, 5.81], [8.13, 4.72, 5.8], [-0.02, 6.28, 7.96], [4.1, -0.76, 8.03], [2.68, 1.57, 8.04], [1.34, 3.88, 8.05], [2.7, 6.21, 8.03], [6.8, -0.78, 8.01], [5.4, 1.56, 8.06], [4.06, 3.89, 8.03], [5.42, 6.25, 8.04], [9.5, -0.81, 8.05], [8.12, 1.59, 8.05], [6.79, 3.94, 8.01], [8.12, 6.31, 7.99], [12.23, -0.77, 8.04], [10.83, 1.58, 8.04], [9.47, 3.95, 8.0], [1.28, 5.44, 10.19], [0.06, 7.81, 10.18], [3.3, 2.15, 10.61], [4.01, 5.44, 10.31], [2.71, 7.75, 10.3], [6.82, 0.73, 10.3], [6.82, 5.62, 10.33], [5.43, 7.85, 10.38], [9.45, 0.75, 10.39], [8.18, 3.21, 10.32], [-1.38, 5.59, 10.16], [-2.68, 7.98, 10.28], [1.2, 0.76, 10.24], [-0.1, 3.13, 10.27], [5.57, 3.23, 10.32]]}, "notes_on_the_results": {"doubts": ["For Pt in place of Ir, with one Ir vacancy, at the interface: the host can rebuild around it into a structure that is 0.95 eV lower in r²SCAN, at the relaxations' settings. That was set aside, so its forms here are only metastable, and a route through rebuilt ones might have a lower top."]}, "run_times": ["search for forms and paths on the learned potential PET-MAD, 16 runs (107 to 187 atoms): 2 to 3,382 s each on 8 vCPUs (AMD EPYC, Intel Xeon).", "search for forms and paths on the learned potential PET-MAD, 2 runs (186 to 188 atoms): 4,913 to 9,562 s each on 16 vCPUs (AMD EPYC, Intel Xeon).", "force constants on the learned potential PET-MAD, from which DFT's optimiser starts, 16 runs (186 to 187 atoms): 57 to 292 s each on 8 vCPUs (AMD EPYC, Intel Xeon).", "r²SCAN relaxations of forms, paths and saddles in the DFT code, 17 runs (186 to 187 atoms): 18 to 158 s each on one H100.", "r²SCAN single point, with a search for lower electronic states, in the DFT code, 17 runs (107 to 187 atoms): 43 to 106 s each on one H100.", "PBEsol stresses of the perfect crystal, for its lattice, in the DFT code (1 atoms): 5 s on 16 vCPUs (AMD EPYC).", "PBEsol single point, with a search for lower electronic states, in the DFT code, 9 runs (107 to 187 atoms): 24 to 52 s each on one H100.", "RPBE stresses of the perfect crystal, for its lattice, in the DFT code (1 atoms): 5 s on 16 vCPUs (AMD EPYC).", "RPBE single point, with a search for lower electronic states, in the DFT code, 9 runs (107 to 187 atoms): 23 to 49 s each on one H100.", "r²SCAN single point, with a search for lower electronic states, in the DFT code, 2 runs (108 to 187 atoms): 49 to 126 s each on one H200.", "PBEsol single point, with a search for lower electronic states, in the DFT code, 2 runs (108 to 187 atoms): 20 to 70 s each on one H200.", "RPBE single point, with a search for lower electronic states, in the DFT code, 2 runs (108 to 187 atoms): 27 to 78 s each on one H200.", "r²SCAN relaxations of forms, paths and saddles in the DFT code, 5 runs (107 to 108 atoms): 414 to 1,116 s each on 8 vCPUs (AMD EPYC 9755)."]}